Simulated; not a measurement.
{"formula": "Ta2Ru6C", "space_group": "Fm-3m", "property": "plasma frequency and Fermi velocity", "method": {"name": "r²SCAN", "program": "The DFT code and BoltzTraP2 26.3.1", "known_error": "In our tests on 28 metals, its plasma frequencies missed the measured ones by 13% in the median and were mostly too high, most of all in the magnets Fe and FeSn, at 1.7 and 2.6 times the measured."}, "notes": ["BoltzTraP2 interpolated the bands from 72 irreducible k-points. The sums over the Fermi surface are at 300 K, without spin–orbit coupling. The plasma frequency is Drude's, unscreened. All electrons are taken to have one mean free path λ, which isn't calculated. Correlations that make electrons heavier are left out."], "values": {"plasma_frequency_eV": 5.09, "rms_fermi_velocity_1e5_m_per_s": 5.41, "resistivity_times_mean_free_path_1e-16_ohm_m2": 11.2}, "structure": {"cell": {"a": 7.871}, "sites": [["Ta", "8c", 0.25, 0.25, 0.25], ["Ru", "24e", 0.2555, 0, 0], ["C", "4a", 0, 0, 0]], "relaxed_in": "r²SCAN", "starting_structure": "a guess, made by putting other elements into another crystal's structure, and relaxing or resizing it with learned potentials"}, "ground_state": {"method": "r²SCAN", "program": "dft", "energy_above_hull_meV_per_atom": 0, "magnetic_order": "none"}, "notes_on_the_results": {"notes": ["On their own k-mesh, these sums have 0.46 states per eV and atom at the Fermi level."]}, "run_times": {"this_property": ["r²SCAN single point with band energies, 2 runs (9 atoms, 7×7×7 k-mesh): 11 s (bands at 35 k-points) and 13 s (bands at 72 k-points) on 4 vCPUs (AMD EPYC).", "r²SCAN single point with band energies (9 atoms, 7×7×7 k-mesh, bands at 320 k-points): 9 s on 16 vCPUs (AMD EPYC).", "BoltzTraP2, band interpolation and Boltzmann transport, 2 runs (9 atoms): 13 s (11 bands, 72 irreducible k-points) and 14 s (10 bands, 35 irreducible k-points) on 4 vCPUs (AMD EPYC).", "Together these used 5.8 vCPU-minutes."]}}